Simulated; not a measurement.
{"series": "The (110) films of ZrN (rock salt)", "what_changes": "the thickness", "about": "These values are gathered from the members' own records, and the series may have further members that aren't given here. A pair of members is compared in the methods that have both. The methods disagree on it if two put it in opposite orders, each by more than any stated margin, and it's otherwise too close to tell if one is within that margin. Signs are counted likewise. A percentage is null where the mean size is within the margin. Agreement between methods doesn't show that they're right.", "quantities": [{"quantity": "the ballistic conductance per area along [1-10], in 1/(fΩ m²)", "methods_and_checks": [{"for": ["0.49 nm, of Zr3N3", "1.13 nm, of Zr7N7", "1.78 nm, of Zr11N11"], "about": "Plane-wave DFT in VASP, for perfect, free-standing cuts through the crystal, relaxed in r²SCAN in their shortest repeat, and scaled to each other method's lattice. Sizes are nominal. The ballistic conductance counts the open channels at 300 K, and isn't a resistivity. It hasn't been checked against measurements."}, {"for": ["0.65 nm, of Zr4N4"], "about": "Plane-wave DFT in VASP, for perfect, free-standing cuts through the crystal, relaxed in r²SCAN in their shortest repeat, and scaled to each other method's lattice. PBEsol+SOC has spin–orbit coupling. Sizes are nominal. The ballistic conductance counts the open channels at 300 K, and isn't a resistivity. It hasn't been checked against measurements."}], "members": [{"member": "0.49 nm, of Zr3N3", "note": "It has moments in r²SCAN, unlike the bulk in these runs. r²SCAN tends to overestimate a metal's moments, so they may be too large or spurious.", "r²SCAN": 0.833, "PBEsol": 0.842, "RPBE": 0.854}, {"member": "0.65 nm, of Zr4N4", "note": "It has moments in r²SCAN, unlike the bulk in these runs. r²SCAN tends to overestimate a metal's moments, so they may be too large or spurious. The methods differ by over half on the largest moment, which is part of their spread.", "r²SCAN": 0.781, "PBEsol": 0.765, "RPBE": 0.775, "PBEsol+SOC": 0.759}, {"member": "1.13 nm, of Zr7N7", "note": "It has moments in r²SCAN, unlike the bulk in these runs. r²SCAN tends to overestimate a metal's moments, so they may be too large or spurious.", "r²SCAN": 0.733, "PBEsol": 0.804, "RPBE": 0.758}, {"member": "1.78 nm, of Zr11N11", "note": "It has moments in r²SCAN, unlike the bulk in these runs. r²SCAN tends to overestimate a metal's moments, so they may be too large or spurious.", "r²SCAN": 0.829, "PBEsol": 0.893, "RPBE": 0.844}], "agreement": {"margin": 0.03, "all methods": {"on_each_member's_sign": {"agree": 4, "disagree": 0}, "on_each_pair's_order": {"agree": 4, "disagree": 1, "too_close_to_tell": 1}}, "PBEsol against r²SCAN": {"on_each_member's_sign": {"agree": 4, "disagree": 0}, "on_each_pair's_order": {"agree": 4, "disagree": 1, "too_close_to_tell": 1}, "mean_difference": 0.032, "mean_absolute_difference_as_percent_of_the_mean_size": 5.0, "mean_absolute_difference_in_changes_between_members_as_percent_of_their_mean_size": 90.8}, "RPBE against r²SCAN": {"on_each_member's_sign": {"agree": 4, "disagree": 0}, "on_each_pair's_order": {"agree": 4, "disagree": 0, "too_close_to_tell": 2}, "mean_difference": 0.0138, "mean_absolute_difference_as_percent_of_the_mean_size": 2.1, "mean_absolute_difference_in_changes_between_members_as_percent_of_their_mean_size": 28.4}}}, {"quantity": "the ballistic conductance per area along [001], in 1/(fΩ m²)", "methods_and_checks": [{"for": ["0.49 nm, of Zr3N3", "1.13 nm, of Zr7N7", "1.78 nm, of Zr11N11"], "about": "Plane-wave DFT in VASP, for perfect, free-standing cuts through the crystal, relaxed in r²SCAN in their shortest repeat, and scaled to each other method's lattice. Sizes are nominal. The ballistic conductance counts the open channels at 300 K, and isn't a resistivity. It hasn't been checked against measurements."}, {"for": ["0.65 nm, of Zr4N4"], "about": "Plane-wave DFT in VASP, for perfect, free-standing cuts through the crystal, relaxed in r²SCAN in their shortest repeat, and scaled to each other method's lattice. PBEsol+SOC has spin–orbit coupling. Sizes are nominal. The ballistic conductance counts the open channels at 300 K, and isn't a resistivity. It hasn't been checked against measurements."}], "members": [{"member": "0.49 nm, of Zr3N3", "note": "It has moments in r²SCAN, unlike the bulk in these runs. r²SCAN tends to overestimate a metal's moments, so they may be too large or spurious.", "r²SCAN": 0.463, "PBEsol": 0.608, "RPBE": 0.549}, {"member": "0.65 nm, of Zr4N4", "note": "It has moments in r²SCAN, unlike the bulk in these runs. r²SCAN tends to overestimate a metal's moments, so they may be too large or spurious. The methods differ by over half on the largest moment, which is part of their spread.", "r²SCAN": 0.754, "PBEsol": 0.516, "RPBE": 0.747, "PBEsol+SOC": 0.516}, {"member": "1.13 nm, of Zr7N7", "note": "It has moments in r²SCAN, unlike the bulk in these runs. r²SCAN tends to overestimate a metal's moments, so they may be too large or spurious.", "r²SCAN": 0.81, "PBEsol": 0.835, "RPBE": 0.789}, {"member": "1.78 nm, of Zr11N11", "note": "It has moments in r²SCAN, unlike the bulk in these runs. r²SCAN tends to overestimate a metal's moments, so they may be too large or spurious.", "r²SCAN": 0.869, "PBEsol": 0.892, "RPBE": 0.843}], "agreement": {"margin": 0.03, "all methods": {"on_each_member's_sign": {"agree": 4, "disagree": 0}, "on_each_pair's_order": {"agree": 5, "disagree": 1}}, "PBEsol against r²SCAN": {"on_each_member's_sign": {"agree": 4, "disagree": 0}, "on_each_pair's_order": {"agree": 5, "disagree": 1}, "mean_difference": -0.0113, "mean_absolute_difference_as_percent_of_the_mean_size": 14.9, "mean_absolute_difference_in_changes_between_members_as_percent_of_their_mean_size": 90.3}, "RPBE against r²SCAN": {"on_each_member's_sign": {"agree": 4, "disagree": 0}, "on_each_pair's_order": {"agree": 6, "disagree": 0}, "mean_difference": 0.008, "mean_absolute_difference_as_percent_of_the_mean_size": 4.8, "mean_absolute_difference_in_changes_between_members_as_percent_of_their_mean_size": 27.5}}}, {"quantity": "the excess energy over the bulk and any surplus element, for the nominal surface, as a mean of both faces, in J/m²", "methods_and_checks": [{"for": ["0.49 nm, of Zr3N3", "1.13 nm, of Zr7N7", "1.78 nm, of Zr11N11"], "about": "Plane-wave DFT in VASP, for perfect, free-standing cuts through the crystal, relaxed in r²SCAN in their shortest repeat, and scaled to each other method's lattice. Sizes are nominal. The ballistic conductance counts the open channels at 300 K, and isn't a resistivity. It hasn't been checked against measurements."}, {"for": ["0.65 nm, of Zr4N4"], "about": "Plane-wave DFT in VASP, for perfect, free-standing cuts through the crystal, relaxed in r²SCAN in their shortest repeat, and scaled to each other method's lattice. PBEsol+SOC has spin–orbit coupling. Sizes are nominal. The ballistic conductance counts the open channels at 300 K, and isn't a resistivity. It hasn't been checked against measurements."}], "members": [{"member": "0.49 nm, of Zr3N3", "note": "It has moments in r²SCAN, unlike the bulk in these runs. r²SCAN tends to overestimate a metal's moments, so they may be too large or spurious.", "r²SCAN": 2.85, "PBEsol": 3.01, "RPBE": 2.42}, {"member": "0.65 nm, of Zr4N4", "note": "It has moments in r²SCAN, unlike the bulk in these runs. r²SCAN tends to overestimate a metal's moments, so they may be too large or spurious. The methods differ by over half on the largest moment, which is part of their spread.", "r²SCAN": 2.8, "PBEsol": 3.0, "RPBE": 2.41}, {"member": "1.13 nm, of Zr7N7", "note": "It has moments in r²SCAN, unlike the bulk in these runs. r²SCAN tends to overestimate a metal's moments, so they may be too large or spurious.", "r²SCAN": 2.74, "PBEsol": 2.94, "RPBE": 2.35}, {"member": "1.78 nm, of Zr11N11", "note": "It has moments in r²SCAN, unlike the bulk in these runs. r²SCAN tends to overestimate a metal's moments, so they may be too large or spurious.", "r²SCAN": 2.74, "PBEsol": 2.95, "RPBE": 2.36}], "agreement": {"margin": 0.03, "all methods": {"on_each_member's_sign": {"agree": 4, "disagree": 0}, "on_each_pair's_order": {"agree": 4, "disagree": 0, "too_close_to_tell": 2}}, "PBEsol against r²SCAN": {"on_each_member's_sign": {"agree": 4, "disagree": 0}, "on_each_pair's_order": {"agree": 4, "disagree": 0, "too_close_to_tell": 2}, "mean_difference": 0.192, "mean_absolute_difference_as_percent_of_the_mean_size": 6.9, "mean_absolute_difference_in_changes_between_members_as_percent_of_their_mean_size": 38.5}, "RPBE against r²SCAN": {"on_each_member's_sign": {"agree": 4, "disagree": 0}, "on_each_pair's_order": {"agree": 4, "disagree": 0, "too_close_to_tell": 2}, "mean_difference": -0.398, "mean_absolute_difference_as_percent_of_the_mean_size": 14.3, "mean_absolute_difference_in_changes_between_members_as_percent_of_their_mean_size": 38.5}}}]}